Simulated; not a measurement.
{"formula": "TaNb2", "space_group": "Cmmm", "property": "orbital make-up of the electronic states", "method": {"name": "r²SCAN, with Löwdin's projections of the states", "program": "our DFT code", "known_error": "In our tests on 61 crystals, our DFT code and VASP agreed within 0.05 eV on a centre and 1 point on a share nine times in ten, but another choice of orbitals often changes a share by 10 to 60% of itself, and typically moves a centre by 0.1 eV, or by 0.3 for an early metal's d and 0.7 for a metal's p."}, "notes": ["Our DFT code projects the states on free atoms' orbitals, made orthogonal by Löwdin's method, and our own script averages over energy, so counts and shares are approximate.", "A shell's centre is the mean energy of the middle 80% of its filled states, over all its element's atoms, and its marks are the means around their 10% and 90% points. Its count includes its share of the bonds, so a formally empty shell has one too.", "Energies are from the Fermi level, and states are counted down to −17 eV. A shell may have gaps between its marks, so its centre is a mean and needn't be a level. Weight in a distant band can pull a mark far out, and the centre too.", "Densities of states are of both spins, and are converged to about 5%, except beside narrow peaks and in dips. Those at the Fermi level are averaged over about 0.1 eV, so beside a steep edge they take in its tail.", "The rest of the states lies in shells that aren't named, such as most elements' outer s, or in no orbital, as between the atoms. Most metals' empty p shells aren't projected on, so their neighbours' counts and shares take in part of that weight.", "These states are calculated without spin–orbit coupling, which would split Ta 5d."], "values": {"filled_shells": {"Ta 5d": {"electrons_per_atom": 3.9, "centre_eV": -1.66, "lower_mark_eV": -3.4, "upper_mark_eV": -0.3}, "Nb 4d": {"electrons_per_atom": 4.3, "centre_eV": -1.67, "lower_mark_eV": -3.4, "upper_mark_eV": -0.3}}, "states_at_the_fermi_level_per_eV_per_atom": 1.34, "mean_states_per_eV_per_atom_in_ranges_from_the_fermi_level": {"−1.5 to 0 eV": 1.52, "−0.3 to 0 eV": 1.66, "0 to 0.3 eV": 1.14, "0 to 1.5 eV": 0.63}, "shares_at_the_fermi_level_percent": {"Nb 4d": 57, "Ta 5d": 29, "the rest": 14}, "states_at_the_fermi_level_per_eV_per_atom_of_its_element": {"Ta 5d": 1.15, "Nb 4d": 1.15}}, "structure": {"cell": {"a": 4.685, "b": 13.985, "c": 3.302}, "sites": [["Ta", "4i", 0, 0.3307, 0], ["Nb", "2a", 0, 0, 0], ["Nb", "2c", 0.5, 0, 0.5], ["Nb", "4j", 0, 0.1646, 0.5]], "relaxed_in": "r²SCAN", "starting_structure": "a guess, made by putting other elements into another crystal's structure, and relaxing or resizing it with learned potentials"}, "ground_state": {"method": "r²SCAN", "program": "our DFT code", "energy_above_hull_meV_per_atom": 5, "magnetic_order": "none"}, "notes_on_the_results": {"notes": ["Within 1.5 eV of the Fermi level the density of states, per eV and atom and averaged over about 0.1 eV, is highest (2.10) at the lower end of that range. Within 1.5 eV of the Fermi level it is lowest (0.36) at +1.15 eV."]}, "run_times": {"this_property": ["Our DFT code, r²SCAN single point with density of states (6 atoms, 704 k-points, 4,500-point k-mesh for the density of states): 22 s on 16 vCPUs (AMD EPYC)."]}}